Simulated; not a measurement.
{"formula": "Y2Ir4InSi3", "space_group": "P-4m2", "property": "plasma frequency and Fermi velocity", "method": {"name": "r²SCAN", "program": "The DFT code and BoltzTraP2 26.3.1", "known_error": "In our tests on 28 metals, its plasma frequencies missed the measured ones by 13% in the median and were mostly too high, most of all in the magnets Fe and FeSn, at 1.7 and 2.6 times the measured."}, "notes": ["BoltzTraP2 interpolated the bands from 288 irreducible k-points. The sums over the Fermi surface are at 300 K, without spin–orbit coupling. The plasma frequency is Drude's, unscreened. All electrons are taken to have one mean free path λ, which isn't calculated. Correlations that make electrons heavier are left out."], "structure": {"cell": {"a": 4.123, "c": 10.321}, "sites": [["Y", "2g", 0, 0.5, 0.2421], ["Ir", "1a", 0, 0, 0], ["Ir", "1b", 0.5, 0.5, 0], ["Ir", "2g", 0, 0.5, 0.6521], ["In", "1c", 0.5, 0.5, 0.5], ["Si", "1d", 0, 0, 0.5], ["Si", "2g", 0, 0.5, 0.8767]], "relaxed_in": "r²SCAN", "starting_structure": "a guess, made by putting other elements into a known structure and scaling its cell"}, "values": {"plasma_frequency_eV": 3.92, "rms_fermi_velocity_1e5_m_per_s": 4.34, "resistivity_times_mean_free_path_1e-16_ohm_m2": 15.0, "lowest_plasma_frequency_eV": 3.2, "highest_plasma_frequency_eV": 4.23, "resistivity_times_mean_free_path_along_best_axis_1e-16_ohm_m2": 13.5, "resistivity_times_mean_free_path_along_worst_axis_1e-16_ohm_m2": 19.0}, "ground_state": {"method": "r²SCAN", "program": "dft", "energy_above_hull_meV_per_atom": 91, "magnetic_order": "none"}, "notes_on_the_results": {"notes": ["The plasma frequency is 4.23 eV in the ab plane and 3.20 along c, with a root mean square of 3.92. On their own k-mesh, these sums have 0.55 states per eV and atom at the Fermi level.", "The resistivity times λ is 13.5 × 10⁻¹⁶ Ω m² in the ab plane and 19.0 along c, with a harmonic mean of 15.0."]}, "run_times": {"this_property": ["r²SCAN single point with band energies (10 atoms, 256 k-points, bands at 50 k-points): 24 s on 4 vCPUs (Intel Xeon).", "r²SCAN single point with band energies, 4 runs (10 atoms, 256 k-points): from 12 s (bands at 126 k-points) to 27 s (bands at 320 k-points) on 16 vCPUs (AMD EPYC), summing to 78 s.", "BoltzTraP2, band interpolation and Boltzmann transport, 3 runs (10 atoms, 7 bands): from 3 s (126 irreducible k-points) to 4 s (288 irreducible k-points) on 4 vCPUs (Intel Xeon), summing to 11 s.", "Together these used 23 vCPU-minutes."]}}